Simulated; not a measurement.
{"formula": "Cs5CuPoO2", "space_group": "P4/mmm", "property": "Bader charges", "method": {"name": "r²SCAN+rVV10, with Bader's analysis of the density", "program": "our DFT code", "known_error": "In our tests on over 100 crystals, our DFT code's and VASP's mean charges of an element differed by 0.01 e in the median, and by about 0.3 e at most, in perchlorates, where our DFT code's match a calculation with all the electrons."}, "notes": ["A Bader charge is not an oxidation state: in a salt it's usually smaller, and in an alloy it also counts how the atoms share the space.", "Our own script averages the atoms' charges, and gives any maximum of the density on a bond between two like atoms of a non-metal or metalloid to those atoms.", "The values leave out spin–orbit coupling.", "The remaining notes are on the crystal's structure and ground state.", "Nearly all the compounds of Po from which the hull is built are copies of like elements' compounds, so a missing competing phase is likelier than usual.", "r²SCAN+rVV10 puts Cu's and Ag's filled d levels too high, so such a compound's gap is typically 0.6 to 1.1 eV too narrow, and can close."], "values": {"mean_charges_e": {"Cs": 0.74, "Cu": 0.32, "Po": -1.39, "O": -1.33}, "mean_basin_volumes_Å3": {"Cs": 38.8, "Cu": 26.1, "Po": 64.3, "O": 17.3}}, "structure": {"cell": {"a": 5.944, "c": 9.496}, "sites": [["Cs", "1a", 0, 0, 0], ["Cs", "4i", 0, 0.5, 0.278], ["Cu", "1b", 0, 0, 0.5], ["Po", "1c", 0.5, 0.5, 0], ["O", "2g", 0, 0, 0.3122]], "relaxed_in": "r²SCAN+rVV10", "starting_structure": "a guess, made by putting other elements into another crystal's structure, with its cell estimated from like compounds, by learned potentials and a fit to DFT's volumes"}, "ground_state": {"method": "r²SCAN+rVV10", "program": "our DFT code", "energy_above_hull_meV_per_atom": 0, "magnetic_order": "none"}, "notes_on_the_results": {"notes": ["The basins leave out 5% of the cell, where the density is under 0.001 electrons per bohr³."]}, "run_times": {"this_property": ["Our DFT code, r²SCAN+rVV10 single point with Bader charges (9 atoms, 128 k-points): 52 s on 4 vCPUs (Intel Xeon)."]}}